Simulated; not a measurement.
{"series": "Ordered monolayers: R = undec-10-enyl; bare rutile TiO₂(110); 3.49 molecules per nm²", "what_changes": "the head", "about": "These values are gathered from the members' own records, and the series may have further members that aren't given here. A pair of members is compared in the methods that have both. The methods disagree on it if two put it in opposite orders, each by more than any stated margin, and it's otherwise too close to tell if one is within that margin. Signs are counted likewise. A percentage is null where the mean size is within the margin. Agreement between methods doesn't show that they're right.", "quantities": [{"quantity": "the energy of the equation, per molecule, in eV", "methods_and_checks": ["Plane-wave PAW DFT in VASP 6.6.1, at 0 K with no vibrations. rev-vdW-DF2 relaxed the structures, and r²SCAN+rVV10, optB88-vdW and BEEF-vdW are single points on those. These calculations missed our marks against measured monolayers, as their changes of work function are off by 69 to 87%, mostly too negative, and their energies are unchecked. A second, harder search of 55 random layers found a packing over 0.1 eV lower for 3 of them, by up to 0.3 eV (16%). It moved their changes of work function, which depend strongly on the packing, by about 0.14 eV (12%) on average, and by up to 1.6 eV."], "members": [{"member": "R–COOH → RCOO* + H*", "note": "Protons moved as it relaxed. In each cell the molecules have given 1 to the face, where by the equation they give 2. The values are of the relaxed structure.", "rev-vdW-DF2": -2.38, "r²SCAN+rVV10": -2.59, "optB88-vdW": -2.86, "BEEF-vdW": -1.84}, {"member": "R–PO(OH)₂ → RPO₃H* + H*", "note": "Protons moved as it relaxed. In each cell the molecules have given 1 to the face, where by the equation they give 2. The values are of the relaxed structure.", "rev-vdW-DF2": -3.13, "r²SCAN+rVV10": -3.41, "optB88-vdW": -3.64, "BEEF-vdW": -2.38}, {"member": "R–SH → RS* + H*", "note": "Protons moved as it relaxed. In each cell the molecules have given 1 to the face, where by the equation they give 2. The values are of the relaxed structure.", "rev-vdW-DF2": -1.67, "r²SCAN+rVV10": -1.78, "optB88-vdW": -2.09, "BEEF-vdW": -1.18}], "agreement": {"margin": 0.1, "all methods": {"on_each_member's_sign": {"agree": 3, "disagree": 0}, "on_each_pair's_order": {"agree": 3, "disagree": 0}}, "r²SCAN+rVV10 against rev-vdW-DF2": {"on_each_member's_sign": {"agree": 3, "disagree": 0}, "on_each_pair's_order": {"agree": 3, "disagree": 0}, "mean_difference": -0.2, "mean_absolute_difference_as_percent_of_the_mean_size": 8.4, "mean_absolute_difference_in_changes_between_members_as_percent_of_their_mean_size": 11.6}, "optB88-vdW against rev-vdW-DF2": {"on_each_member's_sign": {"agree": 3, "disagree": 0}, "on_each_pair's_order": {"agree": 3, "disagree": 0}, "mean_difference": -0.47, "mean_absolute_difference_as_percent_of_the_mean_size": 19.6, "mean_absolute_difference_in_changes_between_members_as_percent_of_their_mean_size": 6.2}, "BEEF-vdW against rev-vdW-DF2": {"on_each_member's_sign": {"agree": 3, "disagree": 0}, "on_each_pair's_order": {"agree": 3, "disagree": 0}, "mean_difference": 0.593, "mean_absolute_difference_as_percent_of_the_mean_size": 24.8, "mean_absolute_difference_in_changes_between_members_as_percent_of_their_mean_size": 17.8}}}, {"quantity": "the change of work function, in eV", "methods_and_checks": ["Plane-wave PAW DFT in VASP 6.6.1, at 0 K with no vibrations. rev-vdW-DF2 relaxed the structures, and r²SCAN+rVV10, optB88-vdW and BEEF-vdW are single points on those. These calculations missed our marks against measured monolayers, as their changes of work function are off by 69 to 87%, mostly too negative, and their energies are unchecked. A second, harder search of 55 random layers found a packing over 0.1 eV lower for 3 of them, by up to 0.3 eV (16%). It moved their changes of work function, which depend strongly on the packing, by about 0.14 eV (12%) on average, and by up to 1.6 eV."], "members": [{"member": "R–COOH → RCOO* + H*", "note": "Protons moved as it relaxed. In each cell the molecules have given 1 to the face, where by the equation they give 2. The values are of the relaxed structure.", "rev-vdW-DF2": -1.42, "r²SCAN+rVV10": -1.46, "optB88-vdW": -1.42, "BEEF-vdW": -1.35}, {"member": "R–PO(OH)₂ → RPO₃H* + H*", "note": "Protons moved as it relaxed. In each cell the molecules have given 1 to the face, where by the equation they give 2. The values are of the relaxed structure.", "rev-vdW-DF2": -1.28, "r²SCAN+rVV10": -1.28, "optB88-vdW": -1.28, "BEEF-vdW": -1.22}, {"member": "R–SH → RS* + H*", "note": "Protons moved as it relaxed. In each cell the molecules have given 1 to the face, where by the equation they give 2. The values are of the relaxed structure.", "rev-vdW-DF2": -1.02, "r²SCAN+rVV10": -1.0, "optB88-vdW": -1.02, "BEEF-vdW": -0.96}], "agreement": {"margin": 0.3, "all methods": {"on_each_member's_sign": {"agree": 3, "disagree": 0}, "on_each_pair's_order": {"agree": 1, "disagree": 0, "too_close_to_tell": 2}}, "r²SCAN+rVV10 against rev-vdW-DF2": {"on_each_member's_sign": {"agree": 3, "disagree": 0}, "on_each_pair's_order": {"agree": 1, "disagree": 0, "too_close_to_tell": 2}, "mean_difference": -0.00667, "mean_absolute_difference_as_percent_of_the_mean_size": 1.6, "mean_absolute_difference_in_changes_between_members_as_percent_of_their_mean_size": null}, "optB88-vdW against rev-vdW-DF2": {"on_each_member's_sign": {"agree": 3, "disagree": 0}, "on_each_pair's_order": {"agree": 1, "disagree": 0, "too_close_to_tell": 2}, "mean_difference": 0.0, "mean_absolute_difference_as_percent_of_the_mean_size": 0.0, "mean_absolute_difference_in_changes_between_members_as_percent_of_their_mean_size": null}, "BEEF-vdW against rev-vdW-DF2": {"on_each_member's_sign": {"agree": 3, "disagree": 0}, "on_each_pair's_order": {"agree": 1, "disagree": 0, "too_close_to_tell": 2}, "mean_difference": 0.0633, "mean_absolute_difference_as_percent_of_the_mean_size": 5.1, "mean_absolute_difference_in_changes_between_members_as_percent_of_their_mean_size": null}}}]}